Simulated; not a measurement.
{"formula": "Ca4BiO(PO4)3", "space_group": "P2_1/m", "property": "pair of antisites", "of": {"defect": "Bi and Ca on each other's sites", "charge": 0}, "method": {"name": "r²SCAN supercell, relaxed in a fixed cell", "program": "dft", "known_error": "It wasn't checked against measurement; in our tests larger cells changed it by up to 0.52 eV, and may change it by more where the two atoms aren't neighbours or leave their sites."}, "notes": ["Two nearby atoms of unlike elements, from among Bi and Ca, were exchanged in a supercell of 126 atoms that repeats every 11.7 Å, and all atoms were relaxed in the fixed cell.", "Only the neutral defect was calculated, though in a crystal with a gap a charged one may cost less.", "An element's sites are numbered in the order in which the structure lists them.", "The values leave out spin–orbit coupling.", "The remaining notes are on the crystal's structure and ground state.", "With spin–orbit coupling a gap in r²SCAN is usually too narrow, so it needn't be nearer the real one than the gap without."], "caution": "The crystal's structure or ground state is in some doubt; see the notes after the results.", "values": {"energy_to_exchange_two_nearby_atoms_eV": 0.0}, "structure": {"cell": {"a": 9.425, "b": 6.919, "c": 9.451, "beta": 119.77}, "sites": [["Ca", "2e", 0.0004, 0.25, 0.2648], ["Ca", "2e", 0.7553, 0.25, 0.503], ["Ca", "4f", 0.3374, 0.5022, 0.1692], ["Bi", "2e", 0.2165, 0.25, 0.7171], ["P", "2e", 0.0293, 0.25, 0.9032], ["P", "2e", 0.3732, 0.25, 0.4671], ["P", "2e", 0.5987, 0.25, 0.1303], ["O", "2e", 0.122, 0.25, 0.0903], ["O", "2e", 0.4102, 0.25, 0.0406], ["O", "2e", 0.4642, 0.25, 0.3691], ["O", "2e", 0.4966, 0.25, 0.6507], ["O", "2e", 0.6673, 0.25, 0.0132], ["O", "2e", 0.8442, 0.25, 0.8318], ["O", "2e", 0.9963, 0.25, 0.5033], ["O", "4f", 0.0856, 0.0719, 0.843], ["O", "4f", 0.2616, 0.0706, 0.4164], ["O", "4f", 0.3426, 0.5718, 0.7563]], "relaxed_in": "r²SCAN", "starting_structure": "a guess, made by putting other elements into another crystal's structure, and relaxing or resizing it with learned potentials"}, "ground_state": {"method": "r²SCAN", "program": "dft", "energy_above_hull_meV_per_atom": 1, "magnetic_order": "none"}, "notes_on_the_results": {"notes": ["The cheapest pair is Bi–Ca2 (3.77 Å), whose exchange takes 0.00 eV.", "The mean distance to the atoms that were nearest to each site goes from 2.06 to 2.30 Å with Ca on Bi's site (1 O) and from 2.39 to 2.42 Å with Bi on Ca2's site (6 O, which end at 2.05 to 2.65 Å). Those atoms are each site's nearest before the swap, and needn't be so afterwards.", "The crystal's gap in r²SCAN is 4.52 eV, and the swap leaves no level deep in it, and no free electrons or holes.", "A learned potential (PET-OMat) gave DFT its first guesses, and found no other low minimum by pushing the atoms around this pair, leaving aside any in which it goes back. Also relaxed: Bi–Ca1 (3.71 Å), at the same energy; Bi–Ca2 (4.11 Å), 0.67 eV higher; Bi–Ca1 (4.06 Å), 0.71 eV higher. Further pairs were relaxed only with that potential, which puts Bi–Ca3 (4.21 Å) and Bi–Ca3 (4.16 Å) higher, though it can misrank them.", "The remaining notes are on the crystal's structure and ground state.", "The ground state's band edges weren't searched for again with spin–orbit coupling, so its gap with that may be too wide.", "Without spin–orbit coupling, a wide gap in r²SCAN of an oxide of Bi is typically within about 10% of the measured edge of absorption."]}, "run_times": {"this_property": ["The learned potential PET-OMat, relaxations of a supercell with an antisite pair (126 atoms, 6 defect positions): 4.1 min on 16 vCPUs (AMD EPYC).", "r²SCAN relaxation in a fixed cell, 5 runs (126 atoms, 4 k-points): from 30 s to 46 s (both of those: 6 steps) on 16 vCPUs, summing to 2.9 min.", "r²SCAN single point, 11 runs: from 19 s (42 atoms, 36 k-points) to 2.2 min (126 atoms, 12 k-points) on 16 vCPUs, summing to 12 min.", "r²SCAN single point (42 atoms, 12 k-points): 40 s on 4 vCPUs (Intel Xeon).", "Together these used 5.1 vCPU-hours.", "Its runs, timed or not, include those on the perfect crystal."]}}